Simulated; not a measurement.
{"reaction": "SiH2(OCH3)2 + AlH3 → SiH3OCH3 + AlH2(CH3O)", "what": "Exchange of ligands in the gas: CH3O on Si changes places with H on the Al of AlH3.", "about": "One reaction of two uncharged molecules in the gas. The first is a precursor for atomic layer or chemical vapour deposition, a fragment of one or the product of its earlier exchanges, and the other a co-reactant, etchant, by-product or radical that it may meet. Such reactions run where doses overlap, and are only analogues of those on a surface. The reaction was listed by rule, so the same pair may react faster in another way, and its molecules may never have been made. Each is taken as a monomer, though some, such as BH3 and many of Al's, dimerise. Formulas show which atoms are joined, and no multiple bonds.", "method": {"program": "PySCF 2.15.1, in Gaussian basis sets with density fitting. Elements beyond Kr have scalar-relativistic core potentials, and lighter ones no relativity.", "search": "The learned potential OrbMol-v2 searched each molecule's shapes, conformers and spins. It sought the path from random guesses with the bonds half made, and by drawing the free molecules together, and followed each saddle down on both sides. Isomers of one complex are taken to interconvert freely.", "structures": "The lowest few forms of each molecule and the lowest path's saddles were relaxed in ωB97X-D3(BJ), in def2-TZVP with def2-SVP on C and H. So were that path's intermediates, and the reactants' complex and the deepest one where the potential binds them by over 34 kJ/mol, in one whole spin. That functional also gave the harmonic vibrations (by finite differences), the dipoles, the Mayer bond orders and the Hirshfeld charges, whose free atoms are spherical, spin-restricted Hartree–Fock ones.", "energies": "Single points on those structures in def2-TZVPD, with no counterpoise correction. ωB97M-V is the main method, and each molecule has the spin that is lowest in it. Open shells are unrestricted, and so is a singlet saddle, pair's complex or molecule with a partly filled d shell, where ωB97X-D3(BJ) finds that lower. Those states were tested for stability only in that functional, from which the others start. The d⁰ molecules of Cr, Ru and Os were tested too, unless a doubt says otherwise, but are taken as open shells only where all four functionals prefer that by 8 kJ/mol or more, since exact exchange favours it. Other singlet molecules are restricted and untested. r²SCAN has no exact exchange, and usually puts barriers too low. Spin–orbit coupling is left out, but for the levels of free O, OH and halogen atoms, which are from separate first-order PBE0 runs in our DFT code.", "CCSD(T)": "On restricted Hartree–Fock orbitals with a frozen core, in def2-TZVPP, plus MP2's change on going to def2-QZVPP. It isn't extrapolated to a complete basis. Transition metals' outer s and p shells, and the d shells of Ga to Br and In to I, are correlated in these valence bases with no counterpoise correction, which overbinds their saddles and complexes (by up to 26 kJ/mol, or 39%, in a few tests in MP2).", "thermal_terms": "Ideal gases at 1 bar, of rigid rotors with unscaled harmonic vibrations, each in one conformer. The entropy of modes under about 100 cm⁻¹ is damped by Grimme's formula. All the methods share these terms.", "rates": "Transition-state theory from the free reactants over each saddle, with Eckart's tunnelling. That is in series with their meeting, as hard spheres 5 Å across, and with the products' parting, by detailed balance with such a meeting (or for a single product, with its falling apart at kT/h). They're forward rates, in the limit of high pressure, with any complex in a steady state. An error of 10 kJ/mol changes one eightfold at 300 °C. The shared entropies' error can be tenfold too, and isn't in the spread."}, "known_errors": ["Against measurements on small molecules, ωB97M-V missed three of our five marks. Its reaction enthalpies are off by 7 kJ/mol on average (8%) in 27 cases with no transition metal, which passed, and by 20 (24%) in 14 with one, which missed. Its 16 rates of abstraction are off threefold on average, which passed. Its 12 other rates are off twentyfold, and their changes between like cases by 106%, which missed. The worst are its only two of transition metals: Ti(NMe2)4 with NH3 is ten million times too slow, for no known reason, and Fe(CO)4 with H2, which changes spin, 20,000 times too fast. Its 20 activation energies are off by 7 kJ/mol (42%), which missed. In that order CCSD(T), which lacks that Ti case, is off by 6%, 16%, elevenfold, eightfold and 21%. Four more cases have no calculated rate. Nearly all the rates are of silanes and germanes, and none is of Mo, W, Ru, Rh or Ir, nor of an exchange between centres, a silylation, an addition to an oxo or a transfer of O.", "In 47 random cases with a rate, most of them small, a separate search from other random starts gave one over ten times higher in 1 (2%), by 300,000 times, and over ten times lower in 2.", "DFT refines only the potential's lowest saddle for a stage, unless that fails. "], "molecules": {"SiH2(OCH3)2": {"spin": "singlet", "reacting_bonds": ["Si–O 1.64 Å, order 1.16"], "charges_e": ["Si +0.44"], "dipole_D": 1.22, "symmetry_number": 2}, "AlH3": {"spin": "singlet", "reacting_bonds": ["Al–H 1.59 Å, order 0.95"], "charges_e": ["Al +0.49"], "dipole_D": 0.0, "symmetry_number": 6}, "SiH3OCH3": {"spin": "singlet", "reacting_bonds": ["Si–H 1.48 Å, order 0.96"], "charges_e": ["Si +0.38"], "dipole_D": 1.22, "symmetry_number": 1}, "AlH2(CH3O)": {"spin": "singlet", "reacting_bonds": ["Al–O 1.69 Å, order 1.17"], "charges_e": ["Al +0.56"], "dipole_D": 1.04, "symmetry_number": 1}}, "reaction_enthalpy_at_298_K_kJ_mol": {"ωB97M-V": -23.1, "PW6B95-D3(BJ)": -25.9, "PBE0-D3(BJ)": -25.1, "r²SCAN-D4": -27.3, "CCSD(T)": -24.3, "range": "4.2 kJ/mol, 17% of their mean size", "signs": "agree"}, "of_which_zero_point_kJ_mol": 3.9, "reaction_entropy_at_298_K_J_mol_K": 25.0, "ωB97M-V_reaction_free_energy_at_1_bar_kJ_mol": {"100 °C": -32.9, "200 °C": -36.1, "300 °C": -39.5, "400 °C": -42.9}, "paths": [{"whole_spin": "singlet", "tries": 240, "path": "The lowest found. A lower one may exist.", "stages": [{"saddle_between": "the reactants' complex and the products' complex, by descents on the potential, whose saddle is like this one", "imaginary_mode_cm-1": "59i", "enthalpy_over_the_free_reactants_at_298_K_kJ_mol": {"ωB97M-V": -49.9, "PW6B95-D3(BJ)": -59.5, "PBE0-D3(BJ)": -60.2, "r²SCAN-D4": -61.9, "CCSD(T)": -49.7, "range": "12.2 kJ/mol, 22% of their mean size", "signs": "agree"}, "of_which_zero_point_kJ_mol": 13.8, "entropy_at_298_K_J_mol_K": -162.2, "parting": ["Si–O 1.90 Å, order 0.55", "Al–H 1.73 Å, order 0.43"], "forming": ["Si–H 1.66 Å, order 0.50", "Al–O 1.80 Å, order 0.69"], "other_bonds_between_the_two": ["Si–Al 2.75 Å, order 0.19"], "charge_on_the_first_reactants_atoms_e": -0.01, "structure_Å": "C 0.00 0.00 0.00; H -0.94 -0.50 0.32; H -0.25 1.02 -0.33; H 0.41 -0.56 -0.86; O 0.93 0.08 1.06; Si 1.52 -1.28 1.81; H 2.12 -2.12 0.74; H 2.47 -0.55 2.69; O 1.56 -2.68 3.09; C 2.77 -3.23 3.57; H 3.48 -2.41 3.77; H 3.21 -3.91 2.81; H 2.59 -3.79 4.50; Al -0.12 -3.26 2.79; H -0.21 -4.49 1.80; H -0.06 -1.79 1.88; H -1.11 -3.05 4.01"}], "lowest_complexes_found": [{"what": "the products' complex", "enthalpy_over_the_free_reactants_at_298_K_kJ_mol": {"ωB97M-V": -126.6, "PW6B95-D3(BJ)": -132.1, "PBE0-D3(BJ)": -129.9, "r²SCAN-D4": -133.2, "range": "6.6 kJ/mol, 5% of their mean size", "signs": "agree"}, "entropy_at_298_K_J_mol_K": -157.9, "parting": ["Si–O 1.96 Å, order 0.52", "Al–H 3.57 Å, order 0.00"], "forming": ["Si–H 1.49 Å, order 0.96", "Al–O 1.80 Å, order 0.71"], "other_bonds_between_the_two": ["O–Al 1.86 Å, order 0.58"], "charge_on_the_first_reactants_atoms_e": 0.03}, {"what": "the reactants' complex", "enthalpy_over_the_free_reactants_at_298_K_kJ_mol": {"ωB97M-V": -92.9, "PW6B95-D3(BJ)": -94.0, "PBE0-D3(BJ)": -92.4, "r²SCAN-D4": -95.1, "range": "2.7 kJ/mol, 3% of their mean size", "signs": "agree"}, "entropy_at_298_K_J_mol_K": -146.6, "parting": ["Si–O 1.70 Å, order 0.91", "Al–H 1.60 Å, order 0.92"], "forming": ["Si–H 3.01 Å, order 0.04", "Al–O 1.96 Å, order 0.44"], "charge_on_the_first_reactants_atoms_e": 0.28}]}], "rates": {"°C": [100, 200, 300, 400], "log10_rate_constant_cm3_per_molecule_and_s": {"ωB97M-V": [-9.3, -9.5, -10.0, -10.4], "PW6B95-D3(BJ)": [-9.3, -9.3, -9.4, -9.8], "PBE0-D3(BJ)": [-9.3, -9.3, -9.4, -9.8], "r²SCAN-D4": [-9.3, -9.3, -9.4, -9.7], "CCSD(T)": [-9.3, -9.5, -10.0, -10.5], "range": [0.0, 0.2, 0.6, 0.8]}, "ωB97M-V_log10_chance_per_collision": [0.0, -0.2, -0.7, -1.2], "ωB97M-V_limited_at_300_°C_by": "a saddle", "ωB97M-V_tunnelling_factor_at_the_highest_saddle": [1.0, 1.0, 1.0, 1.0]}, "doubts": ["Some of these results are doubtful; see the notes after them."], "notes_on_the_results": {"doubts": ["Its highest saddle lies below the free reactants in electronic energy, where transition-state theory overstates the rate. No barrier was sought on the way into the complex before it."]}, "run_times": ["search over shapes, conformers and spins, with the learned potential OrbMol-v2, 4 runs (4 to 13 atoms): 13 to 36 s each on 4 vCPUs (AMD EPYC, Intel Xeon).", "ωB97X-D3(BJ) relaxations and vibrations, and single points in four functionals, in PySCF (13 atoms): 249 s on 8 vCPUs (Intel Xeon).", "ωB97X-D3(BJ) relaxations and vibrations, and single points in four functionals, in PySCF, 3 runs (4 to 9 atoms): 15 to 119 s each on 4 vCPUs (AMD EPYC, Intel Xeon).", "search for a reaction's path, with the learned potential OrbMol-v2, 2 runs (17 atoms): 726 to 887 s each on 16 vCPUs (AMD EPYC).", "ωB97X-D3(BJ) saddle search and vibrations, and single points in four functionals, in PySCF (17 atoms): 679 s on 8 vCPUs (AMD EPYC).", "ωB97X-D3(BJ) relaxation of a complex, its vibrations, and single points in four functionals, in PySCF, 2 runs (17 atoms): 647 to 674 s each on 8 vCPUs (AMD EPYC).", "CCSD(T) in a triple-zeta basis, and MP2 in that and a quadruple-zeta one, in PySCF (17 atoms): 1,891 s on 16 vCPUs (AMD EPYC).", "CCSD(T) in a triple-zeta basis, and MP2 in that and a quadruple-zeta one, in PySCF (13 atoms): 562 s on 8 vCPUs (AMD EPYC).", "CCSD(T) in a triple-zeta basis, and MP2 in that and a quadruple-zeta one, in PySCF, 3 runs (4 to 9 atoms): 7 to 126 s each on 4 vCPUs (AMD EPYC, Intel Xeon)."]}